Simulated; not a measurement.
{"reaction": "HfCl4 + BBr3 → HfBrCl3 + BBr2Cl", "what": "Exchange of ligands in the gas: Cl on Hf changes places with Br on the B of BBr3.", "about": "One reaction of two uncharged molecules in the gas. The first is a precursor for atomic layer or chemical vapour deposition, a fragment of one or the product of its earlier exchanges, and the other a co-reactant, etchant, by-product or radical that it may meet. Such reactions run where doses overlap, and are only analogues of those on a surface. The reaction was listed by rule, so the same pair may react faster in another way, and its molecules may never have been made. Each is taken as a monomer, though some, such as BH3 and many of Al's, dimerise. Formulas show which atoms are joined, and no multiple bonds.", "method": {"program": "PySCF 2.15.1, in Gaussian basis sets with density fitting. Elements beyond Kr have scalar-relativistic core potentials, and lighter ones no relativity.", "search": "The learned potential OrbMol-v2 searched each molecule's shapes, conformers and spins. It sought the path from random guesses with the bonds half made, and by drawing the free molecules together, and followed each saddle down on both sides. Isomers of one complex are taken to interconvert freely.", "structures": "The lowest few forms of each molecule and the lowest path's saddles were relaxed in ωB97X-D3(BJ), in def2-TZVP with def2-SVP on C and H. So were that path's intermediates, and the reactants' complex and the deepest one where the potential binds them by over 34 kJ/mol, in one whole spin. That functional also gave the harmonic vibrations (by finite differences), the dipoles, the Mayer bond orders and the Hirshfeld charges, whose free atoms are spherical, spin-restricted Hartree–Fock ones.", "energies": "Single points on those structures in def2-TZVPD, with no counterpoise correction. ωB97M-V is the main method, and each molecule has the spin that is lowest in it. Open shells are unrestricted, and so is a singlet saddle, pair's complex or molecule with a partly filled d shell, where ωB97X-D3(BJ) finds that lower. Those states were tested for stability only in that functional, from which the others start. The d⁰ molecules of Cr, Ru and Os were tested too, unless a doubt says otherwise, but are taken as open shells only where all four functionals prefer that by 8 kJ/mol or more, since exact exchange favours it. Other singlet molecules are restricted and untested. r²SCAN has no exact exchange, and usually puts barriers too low. Spin–orbit coupling is left out, but for the levels of free O, OH and halogen atoms, which are from separate first-order PBE0 runs in our DFT code.", "CCSD(T)": "On restricted Hartree–Fock orbitals with a frozen core, in def2-TZVPP, plus MP2's change on going to def2-QZVPP. It isn't extrapolated to a complete basis. Transition metals' outer s and p shells, and the d shells of Ga to Br and In to I, are correlated in these valence bases with no counterpoise correction, which overbinds their saddles and complexes (by up to 26 kJ/mol, or 39%, in a few tests in MP2).", "thermal_terms": "Ideal gases at 1 bar, of rigid rotors with unscaled harmonic vibrations, each in one conformer. The entropy of modes under about 100 cm⁻¹ is damped by Grimme's formula. All the methods share these terms.", "rates": "Transition-state theory from the free reactants over each saddle, with Eckart's tunnelling. That is in series with their meeting, as hard spheres 5 Å across, and with the products' parting, by detailed balance with such a meeting (or for a single product, with its falling apart at kT/h). They're forward rates, in the limit of high pressure, with any complex in a steady state. An error of 10 kJ/mol changes one eightfold at 300 °C. The shared entropies' error can be tenfold too, and isn't in the spread."}, "known_errors": ["Against measurements on small molecules, ωB97M-V missed three of our five marks. Its reaction enthalpies are off by 7 kJ/mol on average (8%) in 27 cases with no transition metal, which passed, and by 20 (24%) in 14 with one, which missed. Its 16 rates of abstraction are off threefold on average, which passed. Its 12 other rates are off twentyfold, and their changes between like cases by 106%, which missed. The worst are its only two of transition metals: Ti(NMe2)4 with NH3 is ten million times too slow, for no known reason, and Fe(CO)4 with H2, which changes spin, 20,000 times too fast. Its 20 activation energies are off by 7 kJ/mol (42%), which missed. In that order CCSD(T), which lacks that Ti case, is off by 6%, 16%, elevenfold, eightfold and 21%. Four more cases have no calculated rate. Nearly all the rates are of silanes and germanes, and none is of Mo, W, Ru, Rh or Ir, nor of an exchange between centres, a silylation, an addition to an oxo or a transfer of O.", "In 47 random cases with a rate, most of them small, a separate search from other random starts gave one over ten times higher in 1 (2%), by 300,000 times, and over ten times lower in 2.", "DFT refines only the potential's lowest saddle for a stage, unless that fails. "], "molecules": {"HfCl4": {"spin": "singlet", "reacting_bonds": ["Hf–Cl 2.31 Å, order 1.17"], "charges_e": ["Hf +0.66"], "dipole_D": 0.0, "symmetry_number": 12}, "BBr3": {"spin": "singlet", "reacting_bonds": ["B–Br 1.89 Å, order 1.38"], "charges_e": ["B +0.09"], "dipole_D": 0.0, "symmetry_number": 6}, "HfBrCl3": {"spin": "singlet", "reacting_bonds": ["Hf–Br 2.46 Å, order 1.16"], "charges_e": ["Hf +0.62"], "dipole_D": 0.1, "symmetry_number": 3}, "BBr2Cl": {"spin": "singlet", "reacting_bonds": ["B–Cl 1.73 Å, order 1.36"], "charges_e": ["B +0.11"], "dipole_D": 0.04, "symmetry_number": 2}}, "reaction_enthalpy_at_298_K_kJ_mol": {"ωB97M-V": -9.6, "PW6B95-D3(BJ)": -10.2, "PBE0-D3(BJ)": -9.8, "r²SCAN-D4": -9.0, "CCSD(T)": -8.7, "range": "1.5 kJ/mol, 16% of their mean size", "signs": "agree"}, "of_which_zero_point_kJ_mol": 0.5, "reaction_entropy_at_298_K_J_mol_K": 18.3, "ωB97M-V_reaction_free_energy_at_1_bar_kJ_mol": {"100 °C": -16.3, "200 °C": -18.0, "300 °C": -19.6, "400 °C": -21.1}, "paths": [{"whole_spin": "singlet", "tries": 192, "path": "The lowest found. A lower one may exist.", "stages": [{"saddle_between": "the reactants' complex and an intermediate with both the old and the new bonds, by descents in DFT", "imaginary_mode_cm-1": "159i", "enthalpy_over_the_free_reactants_at_298_K_kJ_mol": {"ωB97M-V": 7.1, "PW6B95-D3(BJ)": 6.9, "PBE0-D3(BJ)": 6.2, "r²SCAN-D4": 13.4, "CCSD(T)": 7.8, "range": "7.2 kJ/mol, 87% of their mean size", "signs": "agree"}, "of_which_zero_point_kJ_mol": 0.5, "entropy_at_298_K_J_mol_K": -161.1, "parting": ["Hf–Cl 2.41 Å, order 0.88", "B–Br 1.98 Å, order 1.03"], "forming": ["Hf–Br 2.86 Å, order 0.38", "B–Cl 2.44 Å, order 0.33"], "charge_on_the_first_reactants_atoms_e": -0.07, "structure_Å": "Hf 0.00 0.00 0.00; Cl 0.34 1.28 1.90; Cl -2.28 -0.15 -0.79; Cl 1.58 -1.69 -0.27; Cl 0.68 1.45 -1.67; Br -4.32 -2.42 0.64; B -3.02 -1.19 1.29; Br -1.23 -1.95 1.70; Br -3.53 0.34 2.29"}, {"saddle_between": "an intermediate with both the old and the new bonds and the products' complex, by descents in DFT", "imaginary_mode_cm-1": "33i", "enthalpy_over_the_free_reactants_at_298_K_kJ_mol": {"ωB97M-V": -2.4, "PW6B95-D3(BJ)": -4.3, "PBE0-D3(BJ)": -7.1, "r²SCAN-D4": 5.7, "CCSD(T)": -3.2, "range": "12.8 kJ/mol, of values near zero", "signs": "differ"}, "of_which_zero_point_kJ_mol": 2.1, "entropy_at_298_K_J_mol_K": -175.1, "parting": ["Hf–Cl 3.70 Å, order 0.06", "B–Br 2.12 Å, order 0.80"], "forming": ["Hf–Br 2.68 Å, order 0.63", "B–Cl 1.79 Å, order 1.27"], "other_bonds_between_the_two": ["Hf–Br 2.74 Å, order 0.55"], "charge_on_the_first_reactants_atoms_e": -0.03, "structure_Å": "Hf 0.00 0.00 0.00; Cl -0.79 2.12 0.48; Cl -3.66 -0.21 -0.50; Cl 1.78 -0.48 1.39; Cl 1.11 0.37 -2.01; Br -1.21 -2.03 -1.26; B -2.80 -1.66 0.09; Br -3.83 -3.28 0.36; Br -1.71 -1.17 1.79"}], "lowest_complexes_found": [{"what": "an intermediate with both the old and the new bonds", "enthalpy_over_the_free_reactants_at_298_K_kJ_mol": {"ωB97M-V": -24.3, "PW6B95-D3(BJ)": -28.1, "PBE0-D3(BJ)": -24.7, "r²SCAN-D4": -10.1, "range": "18.0 kJ/mol, 83% of their mean size", "signs": "agree"}, "entropy_at_298_K_J_mol_K": -170.7, "parting": ["Hf–Cl 2.69 Å, order 0.42", "B–Br 2.05 Å, order 0.94"], "forming": ["Hf–Br 2.79 Å, order 0.46", "B–Cl 1.87 Å, order 0.98"], "other_bonds_between_the_two": ["Hf–Br 2.79 Å, order 0.46"], "charge_on_the_first_reactants_atoms_e": -0.04}]}], "rates": {"°C": [100, 200, 300, 400], "log10_rate_constant_cm3_per_molecule_and_s": {"ωB97M-V": [-16.0, -15.8, -15.6, -15.5], "PW6B95-D3(BJ)": [-16.0, -15.7, -15.6, -15.5], "PBE0-D3(BJ)": [-15.8, -15.6, -15.5, -15.4], "r²SCAN-D4": [-17.0, -16.6, -16.3, -16.1], "CCSD(T)": [-16.1, -15.8, -15.7, -15.5], "range": [1.2, 1.0, 0.8, 0.7]}, "ωB97M-V_log10_chance_per_collision": [-6.3, -6.1, -6.0, -5.9], "ωB97M-V_limited_at_300_°C_by": "a saddle", "ωB97M-V_tunnelling_factor_at_the_highest_saddle": [1.0, 1.0, 1.0, 1.0]}, "run_times": ["search over shapes, conformers and spins, with the learned potential OrbMol-v2, 4 runs (4 to 5 atoms): 12 to 20 s each on 4 vCPUs (AMD EPYC).", "ωB97X-D3(BJ) relaxations and vibrations, and single points in four functionals, in PySCF, 4 runs (4 to 5 atoms): 113 to 183 s each on 8 vCPUs (AMD EPYC).", "search for a reaction's path, with the learned potential OrbMol-v2, 2 runs (9 atoms): 186 to 266 s each on 16 vCPUs (AMD EPYC).", "ωB97X-D3(BJ) saddle search and vibrations, and single points in four functionals, in PySCF, 2 runs (9 atoms): 3,673 to 5,521 s each on 16 vCPUs (AMD EPYC).", "ωB97X-D3(BJ) relaxation of a complex, its vibrations, and single points in four functionals, in PySCF (9 atoms): 3,024 s on 16 vCPUs (AMD EPYC).", "CCSD(T) in a triple-zeta basis, and MP2 in that and a quadruple-zeta one, in PySCF, 2 runs (9 atoms): 11,122 to 12,491 s each on 32 vCPUs (AMD EPYC).", "CCSD(T) in a triple-zeta basis, and MP2 in that and a quadruple-zeta one, in PySCF, 4 runs (4 to 5 atoms): 172 to 619 s each on 8 vCPUs (AMD EPYC, Intel Xeon)."]}